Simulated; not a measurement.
{"formula": "GdY3Au4", "space_group": "Pm", "property": "plasma frequency and Fermi velocity", "method": {"name": "r²SCAN", "program": "The DFT code and BoltzTraP2 26.3.1", "known_error": "In our tests on 28 metals, its plasma frequencies missed the measured ones by 13% in the median and were mostly too high, most of all in the magnets Fe and FeSn, at 1.7 and 2.6 times the measured."}, "notes": ["BoltzTraP2 interpolated the bands from 9316 irreducible k-points. The sums over the Fermi surface are at 300 K, without spin–orbit coupling. The plasma frequency is Drude's, unscreened. All electrons are taken to have one mean free path λ, which isn't calculated. Correlations that make electrons heavier are left out.", "These are the figures of the magnetic order that is given, and can change much with that order.", "The remaining notes are on the crystal's structure and ground state.", "r²SCAN can choose the wrong magnetic order in a metal."], "values": {"plasma_frequency_eV": 2.3, "rms_fermi_velocity_1e5_m_per_s": 2.56, "resistivity_times_mean_free_path_1e-16_ohm_m2": 26.6, "lowest_plasma_frequency_eV": 2.15, "highest_plasma_frequency_eV": 2.48, "resistivity_times_mean_free_path_along_best_axis_1e-16_ohm_m2": 22.3, "resistivity_times_mean_free_path_along_worst_axis_1e-16_ohm_m2": 30.6}, "structure": {"cell": {"a": 5.662, "b": 4.703, "c": 7.205, "beta": 90.51}, "sites": [["Gd", "1a", 0, 0, 0], ["Y", "1a", 0.2004, 0, 0.4986], ["Y", "1b", 0.4984, 0.5, 0.1271], ["Y", "1b", 0.6994, 0.5, 0.6253], ["Au", "1a", 0.5047, 0, 0.853], ["Au", "1a", 0.693, 0, 0.3532], ["Au", "1b", 0.0047, 0.5, 0.2763], ["Au", "1b", 0.1962, 0.5, 0.7693]], "relaxed_in": "r²SCAN", "starting_structure": "a guess, made by putting other elements into another crystal's structure, and relaxing or resizing it with learned potentials"}, "ground_state": {"method": "r²SCAN", "program": "dft", "energy_above_hull_meV_per_atom": 10, "magnetic_order": "antiferromagnetic"}, "notes_on_the_results": {"notes": ["The plasma frequency is 2.48 eV at 6° from c, 2.27 along b and 2.15 at 6° from the normal to the bc plane, with a root mean square of 2.30. On their own k-mesh, these sums have 0.74 states per eV and atom at the Fermi level.", "The resistivity times λ is 22.3 × 10⁻¹⁶ Ω m² at 5° from c, 28.2 along b and 30.6 at 5° from the normal to the bc plane, with a harmonic mean of 26.6."]}, "run_times": {"this_property": ["r²SCAN single point with band energies, 44 runs (16 atoms, 240 k-points, spin-polarised): from 1.7 min (bands at 60 k-points) to 18 min (bands at 320 k-points) on 16 vCPUs (Intel Xeon), summing to 4.3 h.", "BoltzTraP2, band interpolation and Boltzmann transport, 4 runs (16 atoms, 20 bands): from 3 s (60 irreducible k-points) to 9 s (1,160 irreducible k-points) on 4 vCPUs (Intel Xeon), summing to 20 s.", "BoltzTraP2, band interpolation and Boltzmann transport, 2 runs (16 atoms, 20 bands): 40 s (3,263 irreducible k-points) and 4.8 min (9,316 irreducible k-points) on 32 vCPUs (AMD EPYC).", "Together these used 72 vCPU-hours."]}}